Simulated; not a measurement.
{"material": "I4/m Ti₅Te₄(110) on I4/mmm KrF₂(101)", "family": "metals on semiconductors and insulators", "design": {"substrate": "KrF2", "film": "Ti5Te4", "fit": 1}, "method": "Our DFT code. r²SCAN+rVV10 with PAW at 480 eV and a dipole correction, on two stoichiometric slabs that meet at one interface, in vacuum. A metal's slab is about 12 Å thick, and another's about 18 to 22 Å, or less in the densest crystals. The learned potential PET-MAD, with D3, thins the strained film, relaxes each slab's far face, and searches the placings of a few stored endings. It moves a magnetic metal, and some other magnets, only as a whole, and those thin as a usual metal does. For up to three pairs of endings, DFT then relaxes up to 6 Å on each side of the interface, with the rest of the film rigid, and the same atoms of each slab alone. The values are those of the pair with the highest work of separation less the cost of its two cuts, which is the potential's less what the bare slabs gain in DFT. Band edges are the unstrained bulk crystals' in HSE06, plus spin–orbit shifts from r²SCAN in VASP where an element is as heavy as Cu (in a magnet, only with Se, Br, Te or I). They are lined up by the atoms' potentials in each slab's middle, and followed to the interface along any field there. Where a metal's carriers enter r²SCAN's own bands, they are read just behind the relaxed atoms. The crystals were relaxed once beforehand in VASP's r²SCAN+rVV10, and PET-MAD ranked their faces.", "check_against_measurements": {"summary": "The barriers were compared with published measurements on 249 pairs, whatever face was measured and with a pair's two barriers related by its measured gap, and were 0.45 eV off for electrons and 0.53 for holes (root mean square), with the largest misses on wide gaps. Their differences between two substrates under one metal beat predicting none, though for electrons only narrowly without the gaps of over 5 eV, but those between two metals on one substrate didn't: they were 0.44 eV off against 0.38, though 70% of those measured at 0.2 eV or more had the right sign. The works were compared with those of 62 pairs, mostly from liquid drops on ceramics or glass and then raised by 28% (the median by which the solid metals' calculated surface energies exceed their liquids' measured surface tensions), and were 0.76 J/m² too high on average, most of all on nitrides, SiC and diamond, and their differences were worse than predicting none (1.04 against 0.54 J/m²). The dipole is unchecked. Where two metals' barriers were calculated to differ by 0.65 eV or more, the measured difference was typically a third of that, so a ranking of metals is the calculation's, and may not hold in real contacts. The 25 electron barriers that were calculated at 0.6 eV or less, with 1.5 eV or more for holes, were 0.5 eV too low on average. About a fifth of the library was added after this comparison: most of its magnets, ordered alloys and semimetals, every crystal of over 24 atoms, and those with Pr, Nd or a noble gas. Eleven electron barriers with those metals, seven of them Cr's, were then 0.77 eV off, or 0.43 without Cr on BN, which was 2.2 eV too low. Three more were stopped unfinished.", "properties": {"electron barrier": {"bar": "missed, with an error in a change of substrate of 0.63 eV, against a bar of 0.40 and 1.31 for predicting no change", "least_change_taken_as_resolved": "0.65 eV"}, "hole barrier": {"bar": "missed, with an error in a change of substrate of 0.80 eV, against a bar of 0.40 and 1.71 for predicting no change", "least_change_taken_as_resolved": "0.8 eV"}}, "failed": {"a barrier's change between two metals on one substrate": "an error of 0.44 eV, against a bar of 0.40 and 0.38 for predicting no change", "work of separation": "an error in a change of 1.04 J/m², against a bar of 0.45 and 0.54 for predicting no change"}}, "known_limit": "Against measurements of liquid metals on crystals with a gap, this method's works of separation did worse than predicting no change. They are those of ideal, clean faces, and can be many times the measured ones, above all on diamond, SiC and nitrides. Our DFT code often warns that a k-mesh, which is shifted off Γ, lacks the crystal's symmetry. For 107 bulk crystals with that warning, the HSE06 gaps were within 0.1 eV of VASP's. Its effect on the slabs is untested.", "no_result": "In the learned potential PET-MAD the two crystals' atoms mix at once, so the search found no abrupt interface.", "run_times": ["r²SCAN+rVV10 potentials and edges of a bulk crystal in our DFT code (3 atoms): 4 s on 16 vCPUs (AMD EPYC).", "HSE06 band edges of a bulk crystal in our DFT code (3 atoms): 5 s on 16 vCPUs (AMD EPYC)."]}